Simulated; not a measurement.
{"formula": "Sr5In2As", "space_group": "I4/mcm", "property": "magnetic ground state among collinear orders", "method": {"name": "r²SCAN", "program": "dft", "known_error": "On metals with no moment on V to Ni or in an f shell in our tests, it told rightly whether a magnet has a net moment or is an antiferromagnet in 4 of 7, gave moments to 7 of 18 that have no magnetic order, and made weak magnets' moments several times too large. Its competing phases and elements may have used any of our builds. Put on one zero, their energies agreed within 0.13 meV per atom in nine of ten, but about one magnetic run in fifty ended in another state."}, "notes": ["The moments are spins alone, and a site's is that within a sphere whose radius is about 0.4 of its atom's shortest bond.", "A label such as Sr2 counts that element's sites, in the structure's order."], "caution": "Some of these results are doubtful; see the notes after them.", "values": {"magnetic_order": "antiferromagnetic", "kind_of_order_is_decided_in_this_method": true, "net_moment_μB_per_formula_unit": 0.0, "site_moments_μB": {"Sr2": [0.05, -0.05], "As": [0.03, -0.03]}, "list_of_orders": [{"order": "the ground state's order (spins opposed in none of the Sr2–Sr2 pairs at 3.74 Å and all at 5.02 Å)", "energy_meV_per_magnetic_atom": -1.7}, {"order": "spins opposed in half of the Sr2–Sr2 pairs at 3.74 Å and half at 5.02 Å", "energy_meV_per_magnetic_atom": -1.4}, {"order": "parallel spins", "energy_meV_per_magnetic_atom": 0}, {"order": "spins opposed in all of the In–In pairs at 2.88 Å", "energy_meV_per_magnetic_atom": 21}]}, "structure": {"cell": {"a": 8.333, "c": 16.645}, "sites": [["Sr", "4c", 0, 0, 0], ["Sr", "16l", 0.1721, 0.6721, 0.1521], ["In", "8h", 0.3776, 0.8776, 0], ["As", "4a", 0, 0, 0.25]], "relaxed_in": "r²SCAN", "starting_structure": "a guess, made by putting other elements into a known structure and scaling its cell"}, "ground_state": {"method": "r²SCAN", "program": "dft", "energy_above_hull_meV_per_atom": 98}, "notes_on_the_results": {"notes": ["By their coarse meshes of k-points, the list's energies can be several meV off.", "Spins are parallel out to 4.36 Å, and opposed in all of the Sr2–Sr2 pairs at 5.06 Å and in none of the As–As pairs at 5.89 Å. Each spin is spread over several atoms or lies between them. The spin density's absolute value adds up to 0.88 μB per formula unit, and the moments within atomic spheres, without their signs, to 0.21. The state that counts as parallel spins has a net moment of 0.86 μB per formula unit. DFT often gives a metal weak moments that the real one lacks, so this one's may not be real.", "This is the lowest state found from 15 collinear starts. The list's distances and energies, per magnetic atom, are from rougher runs with fewer k-points, on the structure relaxed from parallel spins. With the two compared states relaxed and with the full k-points, this state lies 3.5 meV per magnetic atom below parallel spins. Most of the moment lies outside the spheres of the atoms that count as magnetic, so these energies aren't couplings between those atoms' spins. The list leaves out the starts that lost their opposed spins, or that were compared only on other k-points, and some higher states. On the structure relaxed from parallel spins, this order lies 2.9 meV per magnetic atom below them with the full k-points, and 2.9 below them with a finer mesh. The atoms that count as magnetic here are 4/5 of the Sr and all of the As."]}}